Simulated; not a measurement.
{"material": "Pnma SrZnO₂(001) on C2/c BiO₂(100)", "family": "junctions of semiconductors and insulators", "design": {"substrate": "BiO2", "film": "SrZnO2", "fit": 1}, "method": "One abrupt interface between two stoichiometric slabs in vacuum, at 0 K, with the film strained to the substrate. Indices are on the axes of each space group's standard setting. Each crystal was relaxed beforehand in r²SCAN+rVV10 in VASP. The learned potential PET-MAD ranked its faces and endings, and with D3 chose the arrangement, and but for magnetic metals and some other magnets set the film's thinning and inner displacements and each slab's far face, which DFT holds as they are. r²SCAN+rVV10 in our DFT code (PAW, 480 eV, dipole correction) relaxed up to 6 Å on each side of the interface, and the same atoms of each slab alone, for up to three pairs of endings. The values are those of the pair with the highest work of separation less the cost of its two cuts, which is the potential's less what the bare slabs gain in DFT. Band edges are those of the unstrained bulk crystals in HSE06, plus any spin–orbit shift from r²SCAN in VASP, lined up by the atoms' potentials in each slab's middle, and followed to the interface along any field there.", "check_against_measurements": {"summary": "The valence offsets were compared with published measurements on 103 pairs, whatever face was measured, and the conduction offsets on 40, many of them derived from measured gaps. They were 0.91 and 0.93 eV off (root mean square). Half of the valence offsets were within 0.38 eV, but 19 missed by over 1 eV, and the worst by 3.9 eV. Sorted afterwards, those with a face that is said to be made neutral by a partly filled plane, or with a warning of a field, did no better than predicting no change, and those with a gap of over 6 eV were about 1.2 eV off. The work and the dipole are unchecked. About a fifth of the library was added after this comparison: most of its magnets, ordered alloys and semimetals, every crystal of over 24 atoms, and those with Pr, Nd or a noble gas.", "properties": {"valence offset": {"bar": "missed, with a mean error in a change of 0.92 eV, against a bar of 0.35 and 1.76 for predicting no change", "least_change_taken_as_resolved": "0.95 eV"}, "conduction offset": {"bar": "missed, with a mean error in a change of 0.70 eV, against a bar of 0.35 and 1.42 for predicting no change", "least_change_taken_as_resolved": "0.95 eV"}}}, "known_limit": "Our DFT code often warns that a k-mesh, which is shifted off Γ, lacks the crystal's symmetry. For 107 bulk crystals with that warning, the HSE06 gaps were within 0.1 eV of VASP's. Its effect on the slabs is untested.", "warnings": ["Nothing tests how far the two crystals would react in time, or whether this interface could be grown. Other faces, endings or oxygen contents can give very different values."], "caution": "Some of these results are doubtful; see the notes after them.", "substrate": {"formula": "BiO2", "space_group": "C2/c", "lattice_lengths_A": [12.357, 5.165, 5.562], "face": "(100)", "cells_in_the_ending": 1, "outer_planes_before_relaxing": "Bi, O₂ at 1.1 Å, O₂ at 2.1 Å, Bi₂ at 2.9 Å (the cut goes through a plane of Bi₂, and leaves it partly filled, with Bi)", "on_the_relaxed_bare_face": "each element's outermost atom lies at a depth of 0.0 Å for Bi and 0.5 Å for O", "hse06_gap_eV": 2.31, "r2scan_rvv10_gap_without_spin_orbit_coupling_eV": 1.63, "spin_orbit_coupling_included": true, "bare_ionisation_energy_eV": 6.28, "bare_electron_affinity_eV": 3.97}, "film": {"formula": "SrZnO2", "space_group": "Pnma", "lattice_lengths_A": [5.791, 3.333, 11.318], "face": "(001)", "cells_in_the_ending": 1, "outer_planes_before_relaxing": "O, SrZn at 1.0 Å, O₂ at 2.4 Å", "on_the_relaxed_bare_face": "each element's outermost atom lies at a depth of 0.0 Å for O, 0.7 Å for Zn and 0.9 Å for Sr", "note": "The lattice lengths are the unstrained crystal's, and the bare levels the strained film's.", "hse06_gap_eV": 3.86, "r2scan_rvv10_gap_without_spin_orbit_coupling_eV": 2.74, "spin_orbit_coupling_included": true, "bare_ionisation_energy_eV": 6.39, "bare_electron_affinity_eV": 2.53}, "fit": "3 cells of SrZnO₂(001) on 2 of BiO₂(100), with [100] along [001], in 57.5 Å² and 192 atoms; the film is strained by +3.3% and −4.0% in the plane and +0.1% along its normal", "values": {"valence_offset_eV": 1.09, "conduction_offset_eV": 2.63, "work_of_separation_J_per_m2": 1.01, "shortest_distance_across_A": 2.13, "interface_dipole_eV": 1.19, "alignment": "staggered (type II), with the lower conduction edge in BiO₂ and the higher valence edge in SrZnO₂"}, "standard_errors": {}, "definitions": {"valence_offset_eV": "The film's valence edge less the substrate's.", "conduction_offset_eV": "The film's conduction edge less the substrate's.", "work_of_separation_J_per_m2": "The energy to part the interface into two relaxed slabs, with the film still strained.", "shortest_distance_across_A": "The shortest distance between an atom of the substrate and one of the film.", "interface_dipole_eV": "How far joining raises the film's levels against the substrate's, from where a common vacuum level puts them."}, "search": ["the learned potential PET-MAD, with D3's dispersion, relaxed 32 placings, and has a work of separation of 0.57 J/m² for this one", "BiO₂ ends, before relaxing and in one cell of its face, in Bi, O₂ at 1.1 Å, O₂ at 2.1 Å, Bi₂ at 2.9 Å (the cut goes through a plane of Bi₂, and leaves it partly filled, with Bi)", "SrZnO₂ ends, before relaxing and in one cell of its face, in O, SrZn at 1.0 Å, O₂ at 2.4 Å"], "other_endings": [], "bonding": "shortest distance across 2.13 Å (O–Bi, the film's atom first); contacts within 1.17 times their covalent radii and 0.7 Å of both atoms' shortest: O–Bi 3.5 per nm² at 2.13–2.26 Å, Sr–O 8.7 per nm² at 2.40–2.92 Å", "structure": {"cell_A": [[0.0, 5.562, 0.0], [-10.33, 0.0, 0.0], [0.0, 0.0, 60.48]], "symbols": "Bi O O O O Bi Bi O O O O Bi Bi O O O O Bi Bi O O O O Bi Bi O O O O Bi Bi O O O O Bi Bi O O O O Bi Bi O O O O Bi Bi O O O O Bi Bi O O O O Bi Bi O O O O Bi Bi O O O O Bi Bi O O O O Bi Bi O O O O Bi Bi O O O O Bi Bi O O O O Bi O Zn Sr O O Sr Zn O O Zn Sr O O Sr Zn O O Zn Sr O O Sr Zn O O Zn Sr O O Sr Zn O O Zn Sr O O Sr Zn O O Zn Sr O O Sr Zn O O Zn Sr O O Sr Zn O O Zn Sr O O Sr Zn O O Zn Sr O O Sr Zn O O Zn Sr O O Sr Zn O O Zn Sr O O Sr Zn O O Zn Sr O O Sr Zn O", "substrate_atoms": 96, "positions_from_the_learned_potential_A": [[-1.47, 1.94, 7.54], [-0.53, 3.8, 8.01], [-4.76, 1.13, 8.07], [-2.16, 0.51, 9.15], [-2.81, 3.05, 9.03], [-1.23, 4.29, 9.86], [-3.93, 1.48, 9.91], [-0.32, 2.61, 10.8], [-4.78, 5.33, 10.75], [-2.14, 4.74, 11.67], [-3.04, 1.96, 11.73], [-3.8, 3.85, 12.81], [-1.36, 1.07, 12.81], [-3.02, 0.16, 13.9], [-2.14, 2.94, 13.9], [-4.83, 2.33, 14.88], [-0.33, 5.12, 14.88], [-3.87, 0.66, 15.74], [-1.29, 3.44, 15.74], [-2.92, 4.54, 16.6], [-2.25, 1.76, 16.6], [-4.73, 1.15, 17.57], [-0.44, 3.93, 17.57], [-1.22, 0.25, 18.67], [-3.95, 3.03, 18.67], [-0.44, 2.13, 19.76], [-4.73, 4.91, 19.76], [-2.25, 4.3, 20.73], [-2.92, 1.52, 20.73], [-1.29, 2.62, 21.59], [-3.87, 5.4, 21.59], [-0.33, 0.94, 22.45], [-4.83, 3.72, 22.45], [-2.14, 3.11, 23.43], [-3.02, 0.33, 23.43], [-3.8, 2.21, 24.52], [-1.36, 4.99, 24.52], [-3.07, 4.12, 25.6], [-2.1, 1.33, 25.59], [-4.84, 0.67, 26.64], [-0.41, 3.53, 26.6], [-3.91, 4.52, 27.45], [-1.28, 1.81, 27.44], [-3.09, 2.7, 28.08], [-2.33, 0.15, 28.25], [-4.56, 4.87, 29.39], [-0.52, 2.19, 29.33], [-3.73, 1.2, 29.8], [-6.63, 1.94, 7.54], [-5.7, 3.8, 8.01], [-9.93, 1.13, 8.07], [-7.32, 0.51, 9.15], [-7.97, 3.05, 9.03], [-6.4, 4.29, 9.86], [-9.1, 1.48, 9.91], [-5.49, 2.61, 10.8], [-9.95, 5.33, 10.75], [-7.3, 4.74, 11.67], [-8.21, 1.96, 11.73], [-8.97, 3.85, 12.81], [-6.53, 1.07, 12.81], [-8.19, 0.16, 13.9], [-7.31, 2.94, 13.9], [-10.0, 2.33, 14.88], [-5.5, 5.12, 14.88], [-9.04, 0.66, 15.74], [-6.46, 3.44, 15.74], [-8.08, 4.54, 16.6], [-7.41, 1.76, 16.6], [-9.89, 1.15, 17.57], [-5.6, 3.93, 17.57], [-6.38, 0.25, 18.67], [-9.11, 3.03, 18.67], [-5.6, 2.13, 19.76], [-9.89, 4.91, 19.76], [-7.41, 4.3, 20.73], [-8.08, 1.52, 20.73], [-6.46, 2.62, 21.59], [-9.04, 5.4, 21.59], [-5.5, 0.94, 22.45], [-10.0, 3.72, 22.45], [-7.31, 3.11, 23.43], [-8.19, 0.33, 23.43], [-8.97, 2.21, 24.52], [-6.53, 4.99, 24.52], [-8.23, 4.12, 25.64], [-7.28, 1.32, 25.62], [-9.98, 0.73, 26.63], [-5.58, 3.53, 26.62], [-9.12, 4.55, 27.46], [-6.41, 1.82, 27.46], [-8.15, 2.82, 28.19], [-7.55, 0.24, 28.32], [-9.81, 5.0, 29.36], [-5.65, 2.04, 29.41], [-8.9, 1.32, 29.75], [-6.29, 2.98, 52.94], [-4.56, 2.66, 52.26], [-6.29, 5.32, 52.02], [-4.57, 1.2, 50.92], [-4.57, 4.05, 50.69], [-6.29, 2.62, 49.53], [-4.56, 5.46, 49.39], [-6.29, 0.21, 48.44], [-4.57, 2.97, 47.53], [-6.29, 3.23, 46.55], [-4.57, 0.49, 46.5], [-6.29, 4.65, 45.23], [-6.29, 1.87, 45.1], [-4.57, 3.27, 43.83], [-6.29, 0.45, 43.78], [-4.57, 0.19, 42.81], [-6.29, 3.01, 41.87], [-4.57, 2.75, 40.89], [-6.29, 5.49, 40.84], [-4.57, 1.33, 39.57], [-4.57, 4.12, 39.44], [-6.29, 2.71, 38.17], [-4.57, 5.53, 38.12], [-6.29, 0.23, 37.14], [-4.56, 2.99, 36.23], [-6.28, 3.32, 35.28], [-4.58, 0.62, 35.13], [-6.28, 4.72, 33.97], [-6.31, 2.02, 33.76], [-4.58, 3.48, 32.55], [-6.33, 0.55, 32.44], [-4.54, 0.42, 31.91], [-9.73, 2.98, 52.94], [-8.01, 2.66, 52.26], [-9.73, 5.32, 52.02], [-8.01, 1.2, 50.92], [-8.01, 4.05, 50.69], [-9.73, 2.62, 49.53], [-8.01, 5.46, 49.39], [-9.73, 0.21, 48.44], [-8.01, 2.97, 47.53], [-9.73, 3.23, 46.55], [-8.01, 0.49, 46.5], [-9.73, 4.65, 45.23], [-9.73, 1.87, 45.1], [-8.01, 3.27, 43.83], [-9.73, 0.45, 43.78], [-8.01, 0.19, 42.81], [-9.73, 3.01, 41.87], [-8.01, 2.75, 40.89], [-9.73, 5.49, 40.84], [-8.01, 1.33, 39.57], [-8.01, 4.12, 39.44], [-9.73, 2.71, 38.17], [-8.01, 5.53, 38.12], [-9.73, 0.23, 37.14], [-8.01, 2.99, 36.22], [-9.77, 3.26, 35.26], [-8.01, 0.57, 35.16], [-9.72, 4.69, 34.01], [-9.75, 1.99, 33.72], [-8.01, 3.4, 32.64], [-9.78, 0.44, 32.54], [-8.04, 0.14, 31.8], [-2.84, 2.98, 52.94], [-1.12, 2.66, 52.26], [-2.84, 5.32, 52.02], [-1.12, 1.2, 50.92], [-1.12, 4.05, 50.69], [-2.84, 2.62, 49.53], [-1.12, 5.46, 49.39], [-2.84, 0.21, 48.44], [-1.12, 2.97, 47.53], [-2.84, 3.23, 46.55], [-1.12, 0.49, 46.5], [-2.85, 4.65, 45.23], [-2.84, 1.87, 45.1], [-1.12, 3.27, 43.83], [-2.84, 0.45, 43.78], [-1.12, 0.19, 42.81], [-2.84, 3.01, 41.87], [-1.12, 2.75, 40.89], [-2.84, 5.49, 40.84], [-1.12, 1.33, 39.57], [-1.12, 4.12, 39.44], [-2.84, 2.71, 38.17], [-1.12, 5.53, 38.12], [-2.84, 0.23, 37.14], [-1.12, 2.97, 36.26], [-2.82, 3.31, 35.27], [-1.12, 0.56, 35.17], [-2.9, 4.75, 34.03], [-2.79, 2.09, 33.71], [-1.08, 3.3, 32.28], [-2.75, 0.51, 32.6], [-1.13, 0.15, 31.78]], "relaxed_positions_A": [[-1.47, 1.94, 7.54], [-0.53, 3.8, 8.01], [-4.76, 1.13, 8.07], [-2.16, 0.51, 9.15], [-2.81, 3.05, 9.03], [-1.23, 4.29, 9.86], [-3.93, 1.48, 9.91], [-0.32, 2.61, 10.8], [-4.78, 5.33, 10.75], [-2.14, 4.74, 11.67], [-3.04, 1.96, 11.73], [-3.8, 3.85, 12.81], [-1.36, 1.07, 12.81], [-3.02, 0.16, 13.9], [-2.14, 2.94, 13.9], [-4.83, 2.33, 14.88], [-0.33, 5.12, 14.88], [-3.87, 0.66, 15.74], [-1.29, 3.44, 15.74], [-2.92, 4.54, 16.6], [-2.25, 1.76, 16.6], [-4.73, 1.15, 17.57], [-0.44, 3.93, 17.57], [-1.22, 0.25, 18.67], [-3.95, 3.03, 18.67], [-0.44, 2.13, 19.76], [-4.73, 4.91, 19.76], [-2.25, 4.3, 20.73], [-2.92, 1.52, 20.73], [-1.29, 2.62, 21.59], [-3.87, 5.4, 21.59], [-0.33, 0.94, 22.45], [-4.83, 3.72, 22.45], [-2.14, 3.11, 23.43], [-3.02, 0.33, 23.43], [-3.8, 2.21, 24.52], [-1.36, 4.99, 24.52], [-3.05, 4.1, 25.61], [-2.12, 1.32, 25.61], [-4.78, 0.68, 26.74], [-0.35, 3.45, 26.59], [-3.85, 4.52, 27.49], [-1.24, 1.74, 27.45], [-2.89, 2.81, 28.26], [-2.17, 0.03, 28.2], [-4.33, 4.76, 29.54], [-0.39, 2.07, 29.31], [-4.05, 1.19, 30.16], [-6.63, 1.94, 7.54], [-5.7, 3.8, 8.01], [-9.93, 1.13, 8.07], [-7.32, 0.51, 9.15], [-7.97, 3.05, 9.03], [-6.4, 4.29, 9.86], [-9.1, 1.48, 9.91], [-5.49, 2.61, 10.8], [-9.95, 5.33, 10.75], [-7.3, 4.74, 11.67], [-8.21, 1.96, 11.73], [-8.97, 3.85, 12.81], [-6.53, 1.07, 12.81], [-8.19, 0.16, 13.9], [-7.31, 2.94, 13.9], [-10.0, 2.33, 14.88], [-5.5, 5.12, 14.88], [-9.04, 0.66, 15.74], [-6.46, 3.44, 15.74], [-8.08, 4.54, 16.6], [-7.41, 1.76, 16.6], [-9.89, 1.15, 17.57], [-5.6, 3.93, 17.57], [-6.38, 0.25, 18.67], [-9.11, 3.03, 18.67], [-5.6, 2.13, 19.76], [-9.89, 4.91, 19.76], [-7.41, 4.3, 20.73], [-8.08, 1.52, 20.73], [-6.46, 2.62, 21.59], [-9.04, 5.4, 21.59], [-5.5, 0.94, 22.45], [-10.0, 3.72, 22.45], [-7.31, 3.11, 23.43], [-8.19, 0.33, 23.43], [-8.97, 2.21, 24.52], [-6.53, 4.99, 24.52], [-8.19, 4.09, 25.59], [-7.24, 1.32, 25.58], [-9.98, 0.64, 26.57], [-5.5, 3.49, 26.67], [-9.05, 4.51, 27.43], [-6.43, 1.79, 27.45], [-8.16, 2.76, 28.09], [-7.49, 0.13, 28.25], [-9.71, 4.91, 29.38], [-5.85, 1.95, 29.44], [-8.75, 1.19, 29.9], [-6.67, 3.26, 53.34], [-4.95, 2.93, 52.66], [-6.67, 5.59, 52.42], [-4.95, 1.48, 51.32], [-4.95, 4.32, 51.09], [-6.67, 2.89, 49.94], [-4.95, 5.73, 49.79], [-6.67, 0.48, 48.84], [-4.95, 3.24, 47.93], [-6.67, 3.51, 46.95], [-4.95, 0.77, 46.9], [-6.67, 4.92, 45.63], [-6.67, 2.14, 45.5], [-4.95, 3.55, 44.24], [-6.67, 0.72, 44.19], [-4.95, 0.46, 43.21], [-6.67, 3.29, 42.27], [-4.95, 3.03, 41.29], [-6.67, 5.76, 41.24], [-4.95, 1.61, 39.97], [-4.95, 4.39, 39.84], [-6.67, 2.98, 38.57], [-4.95, 5.81, 38.53], [-6.67, 0.5, 37.55], [-4.96, 3.23, 36.58], [-6.67, 3.49, 35.62], [-4.97, 0.77, 35.61], [-6.66, 4.9, 34.25], [-6.68, 2.19, 34.05], [-4.82, 3.57, 33.07], [-6.72, 0.7, 32.83], [-4.89, 0.63, 32.04], [-10.11, 3.26, 53.34], [-8.39, 2.93, 52.66], [-10.11, 5.59, 52.42], [-8.39, 1.48, 51.32], [-8.39, 4.32, 51.09], [-10.11, 2.89, 49.94], [-8.39, 5.73, 49.79], [-10.11, 0.48, 48.84], [-8.39, 3.24, 47.93], [-10.11, 3.51, 46.95], [-8.39, 0.77, 46.9], [-10.12, 4.92, 45.63], [-10.11, 2.14, 45.5], [-8.39, 3.55, 44.24], [-10.11, 0.72, 44.19], [-8.39, 0.46, 43.21], [-10.11, 3.29, 42.27], [-8.39, 3.03, 41.29], [-10.11, 5.76, 41.24], [-8.39, 1.61, 39.97], [-8.39, 4.39, 39.84], [-10.11, 2.98, 38.57], [-8.39, 5.81, 38.53], [-10.11, 0.5, 37.55], [-8.39, 3.23, 36.55], [-10.22, 3.43, 35.56], [-8.39, 0.76, 35.6], [-10.02, 4.93, 34.41], [-10.05, 2.05, 34.17], [-8.54, 3.57, 33.08], [-10.34, 0.61, 32.92], [-8.49, 0.39, 32.0], [-3.23, 3.26, 53.34], [-1.5, 2.93, 52.66], [-3.23, 5.59, 52.42], [-1.51, 1.48, 51.32], [-1.51, 4.32, 51.09], [-3.23, 2.89, 49.94], [-1.5, 5.73, 49.79], [-3.23, 0.48, 48.84], [-1.51, 3.24, 47.93], [-3.23, 3.51, 46.95], [-1.51, 0.77, 46.9], [-3.23, 4.92, 45.63], [-3.23, 2.14, 45.5], [-1.51, 3.55, 44.24], [-3.23, 0.72, 44.19], [-1.51, 0.46, 43.21], [-3.23, 3.29, 42.27], [-1.51, 3.03, 41.29], [-3.23, 5.76, 41.24], [-1.51, 1.61, 39.97], [-1.51, 4.39, 39.84], [-3.23, 2.98, 38.57], [-1.51, 5.81, 38.53], [-3.23, 0.5, 37.55], [-1.5, 3.19, 36.65], [-3.13, 3.45, 35.6], [-1.5, 0.72, 35.62], [-3.36, 4.93, 34.44], [-3.31, 2.08, 34.23], [-1.53, 4.15, 30.12], [-3.0, 0.64, 33.02], [-1.57, 0.26, 31.84]], "largest_force_eV_per_A": 0.024}, "notes_on_the_results": {"warnings": ["BiO₂'s bare levels, and so the dipole, are those of its partly filled plane, and may be far from a real surface's. So may the line-up, where the crystals hardly bond.", "The joined cell has rearranged, moving an atom of Sr in SrZnO₂ by 2.9 Å, and another search could end elsewhere.", "The crystals have begun to react or mix, and the values include that. These atoms have lost at least half of their shortest bonds to their own crystal, and are bonded to the other: 1 Sr of SrZnO₂ (from O to O)."]}, "run_times": ["structure search with the learned potential PET-MAD and D3 (192 atoms): 494 s on 16 vCPUs (AMD EPYC).", "r²SCAN+rVV10 potentials and edges of a bulk crystal in our DFT code, 2 runs (12 to 16 atoms): 10 to 20 s each on 16 vCPUs (AMD EPYC, Intel Xeon).", "HSE06 band edges of a bulk crystal in our DFT code, 2 runs (12 to 16 atoms): 8 to 13 s each on 16 vCPUs (AMD EPYC).", "r²SCAN+rVV10 relaxation of a slab in our DFT code, 3 runs (96 to 192 atoms): 99 to 2,107 s each on 16 vCPUs (AMD EPYC, Intel Xeon).", "r²SCAN+rVV10 single point of a slab in our DFT code, 3 runs (96 to 192 atoms): 80 to 375 s each on 16 vCPUs (Intel Xeon)."]}